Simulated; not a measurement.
{"material": "P-3m1 Ge₂Sb₂Te₅(0001) on R-3m TlSbTe₂(0001)", "family": "junctions of semiconductors and insulators", "design": {"substrate": "TlSbTe2", "film": "Ge2Sb2Te5", "fit": 1}, "method": "One abrupt interface between two stoichiometric slabs in vacuum, at 0 K, with the film strained to the substrate. Indices are on the axes of each space group's standard setting. Each crystal was relaxed beforehand in r²SCAN+rVV10 in VASP. The learned potential PET-MAD ranked its faces and endings, and with D3 chose the arrangement, and but for magnetic metals and some other magnets set the film's thinning and inner displacements and each slab's far face, which DFT holds as they are. r²SCAN+rVV10 in our DFT code (PAW, 480 eV, dipole correction) relaxed up to 6 Å on each side of the interface, and the same atoms of each slab alone, for up to three pairs of endings. The values are those of the pair with the highest work of separation less the cost of its two cuts, which is the potential's less what the bare slabs gain in DFT. Band edges are those of the unstrained bulk crystals in HSE06, plus any spin–orbit shift, lined up by the atoms' potentials in each slab's middle, and followed to the interface along any field there. The spin–orbit shifts of TlSbTe₂ and Ge₂Sb₂Te₅ are HSE06's own, on that build. They're how far the whole zone's edges move, against the mean potential, when the coupling is turned on. A bare slab's levels follow its field only until a band edge reaches the Fermi level, but the dipole follows it all the way, as the joined cell's levels do.", "check_against_measurements": {"summary": "The valence offsets were compared with published measurements on 103 pairs, whatever face was measured, and the conduction offsets on 40, many of them derived from measured gaps. They were 0.91 and 0.93 eV off (root mean square). Half of the valence offsets were within 0.38 eV, but 19 missed by over 1 eV, and the worst by 3.9 eV. Sorted afterwards, those with a face that is said to be made neutral by a partly filled plane, or with a warning of a field, did no better than predicting no change, and those with a gap of over 6 eV were about 1.2 eV off. The work and the dipole are unchecked. About a fifth of the library was added after this comparison: most of its magnets, ordered alloys and semimetals, every crystal of over 24 atoms, and those with Pr, Nd or a noble gas.", "properties": {"valence offset": {"bar": "missed, with a mean error in a change of 0.92 eV, against a bar of 0.35 and 1.76 for predicting no change", "least_change_taken_as_resolved": "0.95 eV"}, "conduction offset": {"bar": "missed, with a mean error in a change of 0.70 eV, against a bar of 0.35 and 1.42 for predicting no change", "least_change_taken_as_resolved": "0.95 eV"}}}, "known_limit": "Our DFT code often warns that a k-mesh, which is shifted off Γ, lacks the crystal's symmetry. For 107 bulk crystals with that warning, the HSE06 gaps were within 0.1 eV of VASP's. Its effect on the slabs is untested.", "warnings": ["Ge₂Sb₂Te₅ is a small ordered cell, which stands for a crystal whose mixed atoms are usually disordered. Its gap and band edges may differ from a random one's by a few tenths of an eV.", "Nothing tests how far the two crystals would react in time, or whether this interface could be grown. Other faces, endings or oxygen contents can give very different values."], "caution": "Some of these results are doubtful; see the notes after them.", "substrate": {"formula": "TlSbTe2", "space_group": "R-3m", "lattice_lengths_A": [4.449, 4.449, 23.265], "face": "(0001)", "cells_in_the_ending": 2, "outer_planes_before_relaxing": "Tl, Te₂ at 2.2 Å", "on_the_relaxed_bare_face": "each element's outermost atom lies at a depth of 0.0 Å for Tl, 1.9 Å for Te and 3.5 Å for Sb", "hse06_gap_eV": null, "r2scan_rvv10_gap_without_spin_orbit_coupling_eV": 0.17, "spin_orbit_coupling_included": true, "bare_ionisation_energy_eV": null, "bare_electron_affinity_eV": null}, "film": {"formula": "Ge2Sb2Te5", "space_group": "P-3m1", "lattice_lengths_A": [4.243, 4.243, 17.33], "face": "(0001)", "cells_in_the_ending": 1, "outer_planes_before_relaxing": "Te, Sb at 1.7 Å", "on_the_relaxed_bare_face": "each element's outermost atom lies at a depth of 0.0 Å for Te, 1.6 Å for Sb and 5.2 Å for Ge", "note": "The lattice lengths are the unstrained crystal's, and the bare levels the strained film's.", "hse06_gap_eV": 0.3, "r2scan_rvv10_gap_without_spin_orbit_coupling_eV": 0.37, "spin_orbit_coupling_included": true, "bare_ionisation_energy_eV": 5.03, "bare_electron_affinity_eV": 4.72}, "fit": "2 cells of Ge₂Sb₂Te₅(0001) on 2 of TlSbTe₂(0001), with [11-20] along [11-20], in 34.3 Å² and 60 atoms; the film is strained by +4.8% and +4.8% in the plane and −4.7% along its normal", "values": {"valence_offset_eV": null, "conduction_offset_eV": null, "work_of_separation_J_per_m2": 0.36, "shortest_distance_across_A": 3.35, "interface_dipole_eV": null, "alignment": null}, "standard_errors": {"valence_offset_eV": null, "conduction_offset_eV": null, "interface_dipole_eV": null}, "definitions": {"valence_offset_eV": "The film's valence edge less the substrate's.", "conduction_offset_eV": "The film's conduction edge less the substrate's.", "work_of_separation_J_per_m2": "The energy to part the interface into two relaxed slabs, with the film still strained.", "shortest_distance_across_A": "The shortest distance between an atom of the substrate and one of the film.", "interface_dipole_eV": "How far joining raises the film's levels against the substrate's, from where a common vacuum level puts them.", "standard_errors": "Rough allowances for tied endings, a field in a slab, charge in r²SCAN's bands or a semimetal's gap on the k-mesh. They aren't statistical, and leave out the method's own error."}, "search": ["the learned potential PET-MAD, with D3's dispersion, relaxed 32 placings, and has a work of separation of 0.36 J/m² for this one", "TlSbTe₂(0001) is made neutral by a partly filled outer plane, and ends, before relaxing and in 2 cells of its face, in Tl, Te₂ at 2.2 Å", "Ge₂Sb₂Te₅ ends, before relaxing and in one cell of its face, in Te, Sb at 1.7 Å"], "other_endings": [], "bonding": "shortest distance across 3.35 Å (Te–Tl, the film's atom first); contacts within 1.17 times their covalent radii and 0.7 Å of both atoms' shortest: none", "structure": {"cell_A": [[-2.224, 3.853, 0.0], [-6.673, -3.853, 0.0], [0.0, 0.0, 69.12]], "symbols": "Tl Te Te Sb Sb Te Te Tl Tl Te Te Sb Sb Te Te Tl Tl Te Te Sb Sb Te Te Tl Te Sb Te Ge Te Ge Te Sb Te Te Sb Te Ge Te Ge Te Sb Te Te Sb Te Ge Te Ge Te Sb Te Te Sb Te Ge Te Ge Te Sb Te", "substrate_atoms": 24, "positions_from_the_learned_potential_A": [[-4.42, 0.0, 6.96], [-6.69, -1.29, 8.86], [-4.43, 2.57, 8.91], [-2.28, 1.25, 10.8], [-4.47, -2.58, 10.47], [-4.45, -0.0, 12.38], [-8.9, -0.0, 12.38], [-4.45, 2.57, 14.54], [-6.67, -1.28, 14.54], [-6.67, 1.28, 16.71], [-2.22, 1.28, 16.71], [-8.9, -0.0, 18.42], [-4.45, -0.0, 18.42], [-4.45, 2.57, 20.14], [-6.67, -1.28, 20.14], [-2.22, 1.28, 22.3], [-6.67, 1.28, 22.3], [-4.43, 0.01, 24.43], [-2.23, 3.84, 24.42], [-6.65, -1.25, 26.06], [-4.42, 2.58, 26.33], [-2.17, 1.32, 27.93], [-6.72, 1.25, 27.86], [-4.47, 0.01, 29.77], [-0.04, -0.0, 62.16], [-2.41, 1.39, 60.55], [-6.7, -1.29, 58.61], [-0.26, 0.17, 56.98], [-2.24, 1.27, 55.29], [-6.91, -1.12, 53.63], [-0.04, 0.0, 52.0], [-2.39, 1.4, 50.08], [-6.73, -1.27, 48.47], [-0.07, 0.02, 45.61], [-2.43, 1.4, 44.01], [-6.72, -1.28, 42.07], [-0.26, 0.17, 40.47], [-2.24, 1.27, 38.78], [-6.91, -1.12, 37.12], [-0.01, -0.0, 35.45], [-2.36, 1.37, 33.61], [-6.74, -1.33, 31.9], [-4.49, -0.0, 62.16], [-4.64, -2.46, 60.55], [-2.25, -1.29, 58.61], [-4.71, 0.17, 56.98], [-6.69, 1.27, 55.29], [-2.47, -1.12, 53.63], [-4.49, 0.0, 52.0], [-4.62, -2.46, 50.08], [-2.29, -1.27, 48.47], [-4.52, 0.02, 45.61], [-4.65, -2.45, 44.01], [-2.27, -1.28, 42.07], [-4.71, 0.17, 40.47], [-6.69, 1.27, 38.78], [-2.47, -1.12, 37.12], [-4.47, -0.02, 35.45], [-4.61, -2.48, 33.51], [-2.2, -1.25, 31.94]], "relaxed_positions_A": [[-4.42, 0.0, 6.96], [-6.69, -1.29, 8.86], [-4.43, 2.57, 8.91], [-2.28, 1.25, 10.8], [-4.47, -2.58, 10.47], [-4.45, 0.0, 12.38], [-8.9, 0.0, 12.38], [-4.45, 2.57, 14.54], [-6.67, -1.28, 14.54], [-6.67, 1.28, 16.71], [-2.22, 1.28, 16.71], [-8.9, 0.0, 18.42], [-4.45, 0.0, 18.42], [-4.45, 2.57, 20.14], [-6.67, -1.28, 20.14], [-2.22, 1.28, 22.3], [-6.67, 1.28, 22.3], [-4.42, 0.01, 24.49], [-2.23, 3.84, 24.46], [-6.66, -1.24, 26.08], [-4.42, 2.57, 26.33], [-2.16, 1.32, 27.95], [-6.72, 1.24, 27.9], [-4.44, 0.03, 29.71], [-0.07, 0.01, 62.13], [-2.44, 1.4, 60.52], [-6.73, -1.28, 58.58], [-0.28, 0.18, 56.94], [-2.27, 1.28, 55.26], [-6.94, -1.11, 53.6], [-0.07, 0.02, 51.97], [-2.42, 1.41, 50.05], [-6.76, -1.26, 48.43], [-0.1, 0.03, 45.58], [-2.45, 1.41, 43.98], [-6.75, -1.27, 42.04], [-0.28, 0.18, 40.43], [-2.27, 1.28, 38.75], [-6.94, -1.11, 37.09], [-0.03, 0.01, 35.46], [-2.34, 1.4, 33.53], [-6.75, -1.34, 31.86], [-4.51, 0.01, 62.13], [-4.66, -2.45, 60.52], [-2.28, -1.28, 58.58], [-4.73, 0.18, 56.94], [-6.72, 1.28, 55.26], [-2.49, -1.11, 53.6], [-4.52, 0.02, 51.97], [-4.64, -2.44, 50.05], [-2.31, -1.26, 48.43], [-4.55, 0.03, 45.58], [-4.68, -2.44, 43.98], [-2.3, -1.27, 42.04], [-4.73, 0.18, 40.43], [-6.72, 1.28, 38.75], [-2.49, -1.11, 37.09], [-4.5, -0.05, 35.44], [-4.64, -2.44, 33.52], [-2.23, -1.23, 31.9]], "largest_force_eV_per_A": 0.012}, "notes_on_the_results": {"warnings": ["TlSbTe₂'s bare levels, and so the dipole, are those of its partly filled plane, and may be far from a real surface's. So may the line-up, where the crystals hardly bond.", "Over the whole zone, and with spin–orbit coupling, HSE06 leaves TlSbTe₂ next to no gap, so it has no band edges to line up.", "Spin–orbit coupling may close or invert Ge₂Sb₂Te₅'s gap, so its edges may be out by a few tenths of an eV.", "In the joined cell, through much of the slab of Ge₂Sb₂Te₅, some distances between neighbours have changed by about 0.3 Å beyond any strain, so it may no longer have the structure that is named.", "The comparison with measurements had no search of the whole zone, and took every spin–orbit shift from r²SCAN, so it doesn't test how the edges of Ge₂Sb₂Te₅ are found here."], "why_null": "Values of hse06_gap_eV, bare_ionisation_energy_eV, bare_electron_affinity_eV, valence_offset_eV, conduction_offset_eV, alignment and interface_dipole_eV that aren't known to be sound are left out."}, "run_times": ["structure search with the learned potential PET-MAD and D3 (60 atoms): 126 s on 16 vCPUs (Intel Xeon).", "r²SCAN+rVV10 potentials and edges of a bulk crystal in our DFT code, 2 runs (4 to 9 atoms): 5 to 9 s each on 16 vCPUs (AMD EPYC, Intel Xeon).", "HSE06 band edges of a bulk crystal in our DFT code, 2 runs (4 to 9 atoms): 8 to 17 s each on 16 vCPUs (AMD EPYC, Intel Xeon).", "r²SCAN+rVV10 relaxation of a slab in our DFT code, 3 runs (24 to 60 atoms): 46 to 159 s each on 16 vCPUs (Intel Xeon).", "r²SCAN+rVV10 single point of a slab in our DFT code, 3 runs (24 to 60 atoms): 19 to 82 s each on 16 vCPUs (AMD EPYC).", "HSE06 band edges of TlSbTe₂, at listed points and over the zone, in our DFT code (4 atoms): 15 s on 16 vCPUs (AMD EPYC).", "HSE06 band edges of TlSbTe₂ over the zone, without and with spin–orbit coupling, each started from r²SCAN, in our DFT code (4 atoms): 161 s on 16 vCPUs (Intel Xeon).", "HSE06 band edges of Ge₂Sb₂Te₅, at listed points and over the zone, in our DFT code (9 atoms): 21 s on 16 vCPUs (Intel Xeon).", "HSE06 band edges of Ge₂Sb₂Te₅ over the zone, without and with spin–orbit coupling, each started from r²SCAN, in our DFT code (9 atoms): 351 s on 16 vCPUs (Intel Xeon)."]}